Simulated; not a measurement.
{"formula": "Ra2Cu2NpSe5", "space_group": "C2/m", "property": "Bader charges", "method": {"name": "r²SCAN+rVV10, with Bader's analysis of the density", "program": "our DFT code", "known_error": "In our tests on over 100 crystals, our DFT code's and VASP's mean charges of an element differed by 0.01 e in the median, and by about 0.3 e at most, in perchlorates, where our DFT code's match a calculation with all the electrons."}, "notes": ["Sites are numbered by element in the order of the structure's list, and are given only where an element's atoms differ by 0.05 e or more.", "A Bader charge is not an oxidation state: in a salt it's usually smaller, and in an alloy it also counts how the atoms share the space.", "Our own script averages the atoms' charges, and gives any maximum of the density on a bond between two like atoms of a non-metal or metalloid to those atoms.", "The values leave out spin–orbit coupling.", "The remaining notes are on the crystal's structure and ground state.", "Nearly all the compounds of Ra from which the hull is built are copies of like elements' compounds, so a missing competing phase is likelier than usual.", "A partly filled 5f shell has several states in r²SCAN, and a calculation can end in one that is up to 0.1 eV per atom above the lowest, with another gap and another ranking of the magnetic orders.", "The ground state's moments on neptunium are the spins alone, without the orbital moments that spin–orbit coupling brings. The real moments on neptunium, and their order, may be quite different, or they may vanish.", "r²SCAN puts the filled 5f levels of neptunium too high and the empty ones too low, so the real gap may be much wider than r²SCAN's.", "r²SCAN+rVV10 can choose the wrong magnetic order, or give one to a crystal that really has none."], "caution": "The crystal's structure or ground state is in some doubt; see the notes after the results.", "values": {"mean_charges_e": {"Ra": 1.48, "Cu": 0.36, "Np": 1.84, "Se": -1.1}, "charges_of_unlike_sites_e": {"Se1": -1.18, "Se2": -1.05, "Se3": -1.12}, "mean_basin_volumes_Å3": {"Ra": 30.3, "Cu": 14.6, "Np": 20.2, "Se": 31.7}}, "structure": {"cell": {"a": 14.372, "b": 4.259, "c": 9.731, "beta": 115.62}, "sites": [["Ra", "4i", 0.1775, 0, 0.7003], ["Cu", "4i", 0.4506, 0, 0.7097], ["Np", "2a", 0, 0, 0], ["Se", "2d", 0, 0.5, 0.5], ["Se", "4i", 0.1415, 0, 0.3083], ["Se", "4i", 0.3868, 0, 0.0608]], "relaxed_in": "r²SCAN+rVV10", "starting_structure": "a guess, made by putting other elements into another crystal's structure, with its cell estimated from like compounds, by learned potentials and a fit to DFT's volumes"}, "ground_state": {"method": "r²SCAN+rVV10", "program": "our DFT code", "energy_above_hull_meV_per_atom": 0, "magnetic_order": "antiferromagnetic"}, "notes_on_the_results": {"notes": ["The remaining notes are on the crystal's structure and ground state.", "The ground state's band edges weren't searched for again with spin–orbit coupling, so its gap with that may be too wide."]}, "run_times": {"this_property": ["Our DFT code, r²SCAN+rVV10 single point with Bader charges (20 atoms, 96 k-points, spin-polarised): 14 min on 32 vCPUs (Intel Xeon)."]}}